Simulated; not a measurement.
{"material": "P6₃/mmc Ti₃AlC₂(0001) on I-42d CuAlS₂(101)", "family": "metals on semiconductors and insulators", "design": {"substrate": "CuAlS2", "film": "Ti3AlC2", "fit": 1}, "method": "One abrupt interface between two stoichiometric slabs in vacuum, at 0 K, with the film strained to the substrate. Indices are on the axes of each space group's standard setting. Each crystal was relaxed beforehand in r²SCAN+rVV10 in VASP. The learned potential PET-MAD ranked its faces and endings, and with D3 chose the arrangement, and but for magnetic metals and some other magnets set the film's thinning and inner displacements and each slab's far face, which DFT holds as they are. r²SCAN+rVV10 in our DFT code (PAW, 480 eV, dipole correction) relaxed up to 6 Å on each side of the interface, and the same atoms of each slab alone, for up to three pairs of endings. The values are those of the pair with the highest work of separation less the cost of its two cuts, which is the potential's less what the bare slabs gain in DFT. Band edges are those of the unstrained bulk crystals in HSE06, plus any spin–orbit shift from r²SCAN in VASP, lined up by the atoms' potentials in each slab's middle, and followed to the interface along any field there.", "check_against_measurements": {"summary": "The barriers were compared with published measurements on 249 pairs, whatever face was measured and with a pair's two barriers related by its measured gap, and were 0.45 eV off for electrons and 0.53 for holes (root mean square), with the largest misses on wide gaps. Their differences between two substrates under one metal beat predicting none, though for electrons only narrowly without the gaps of over 5 eV, but those between two metals on one substrate didn't: they were 0.44 eV off against 0.38, though 70% of those measured at 0.2 eV or more had the right sign. The works were compared with those of 62 pairs, mostly from liquid drops on ceramics or glass and then raised by 28% (the median by which the solid metals' calculated surface energies exceed their liquids' measured surface tensions), and were 0.76 J/m² too high on average, most of all on nitrides, SiC and diamond, and their differences were worse than predicting none (1.04 against 0.54 J/m²). The dipole is unchecked. Where two metals' barriers were calculated to differ by 0.65 eV or more, the measured difference was typically a third of that, so a ranking of metals is the calculation's, and may not hold in real contacts. The 25 electron barriers that were calculated at 0.6 eV or less, with 1.5 eV or more for holes, were 0.5 eV too low on average. About a fifth of the library was added after this comparison: most of its magnets, ordered alloys and semimetals, every crystal of over 24 atoms, and those with Pr, Nd or a noble gas. Eleven electron barriers with those metals, seven of them Cr's, were then 0.77 eV off, or 0.43 without Cr on BN, which was 2.2 eV too low. Three more were stopped unfinished.", "properties": {"electron barrier": {"bar": "missed, with an error in a change of substrate of 0.63 eV, against a bar of 0.40 and 1.31 for predicting no change", "least_change_taken_as_resolved": "0.65 eV"}, "hole barrier": {"bar": "missed, with an error in a change of substrate of 0.80 eV, against a bar of 0.40 and 1.71 for predicting no change", "least_change_taken_as_resolved": "0.8 eV"}}, "failed": {"a barrier's change between two metals on one substrate": "an error of 0.44 eV, against a bar of 0.40 and 0.38 for predicting no change", "work of separation": "an error in a change of 1.04 J/m², against a bar of 0.45 and 0.54 for predicting no change"}}, "known_limit": "Against measurements of liquid metals on crystals with a gap, this method's works of separation did worse than predicting no change. They are those of ideal, clean faces, and can be many times the measured ones, above all on diamond, SiC and nitrides. Our DFT code often warns that a k-mesh, which is shifted off Γ, lacks the crystal's symmetry. For 107 bulk crystals with that warning, the HSE06 gaps were within 0.1 eV of VASP's. Its effect on the slabs is untested.", "warnings": ["Nothing tests how far the two crystals would react in time, or whether this interface could be grown. Other faces, endings or oxygen contents can give very different values."], "caution": "Some of these results are doubtful; see the notes after them.", "substrate": {"formula": "CuAlS2", "space_group": "I-42d", "lattice_lengths_A": [5.277, 5.277, 10.446], "face": "(101)", "cells_in_the_ending": 1, "outer_planes_before_relaxing": "Cu, S at 0.6 Å, Cu at 1.2 Å, S at 1.8 Å", "on_the_relaxed_bare_face": "each element's outermost atom lies at a depth of 0.0 Å for S, 0.5 Å for Cu and 1.9 Å for Al", "hse06_gap_eV": 3.14, "r2scan_rvv10_gap_without_spin_orbit_coupling_eV": 2.24, "spin_orbit_coupling_included": true, "bare_ionisation_energy_eV": 6.24, "bare_electron_affinity_eV": 3.11}, "film": {"formula": "Ti3AlC2", "space_group": "P6_3/mmc", "lattice_lengths_A": [3.067, 3.067, 18.604], "face": "(0001)", "cells_in_the_ending": 1, "outer_planes_before_relaxing": "Ti, C at 1.1 Å, Ti at 2.4 Å", "on_the_relaxed_bare_face": "each element's outermost atom lies at a depth of 0.0 Å for Ti, 1.1 Å for C and 7.1 Å for Al", "note": "The lattice lengths are the unstrained crystal's, and the bare levels the strained film's.", "bare_work_function_eV": 4.87}, "fit": "8 cells of Ti₃AlC₂(0001) on 2 of CuAlS₂(101), with [1-100] along [010], in 61.8 Å² and 160 atoms; the film is strained by −0.7% and −4.6% in the plane and +1.6% along its normal", "values": {"electron_barrier_eV": 1.35, "hole_barrier_eV": 1.78, "work_of_separation_J_per_m2": 2.61, "shortest_distance_across_A": 2.36, "interface_dipole_eV": 0.41}, "standard_errors": {}, "definitions": {"electron_barrier_eV": "The substrate's conduction edge less the Fermi level.", "hole_barrier_eV": "The Fermi level less the substrate's valence edge.", "work_of_separation_J_per_m2": "The energy to part the interface into two relaxed slabs, with the film still strained.", "shortest_distance_across_A": "The shortest distance between an atom of the substrate and one of the film.", "interface_dipole_eV": "How far joining raises the film's levels against the substrate's, from where a common vacuum level puts them."}, "search": ["the learned potential PET-MAD, with D3's dispersion, relaxed 64 placings of 4 pairs of endings, and has a work of separation of 2.92 J/m² for this one", "CuAlS₂ ends, before relaxing and in one cell of its face, in Cu, S at 0.6 Å, Cu at 1.2 Å, S at 1.8 Å", "Ti₃AlC₂ ends, before relaxing and in one cell of its face, in Ti, C at 1.1 Å, Ti at 2.4 Å"], "other_endings": ["in the same DFT with CuAlS₂ ending in S, Al at 0.6 Å, S at 1.1 Å, Al at 1.7 Å, which ranks 0.11 J/m² behind: electron barrier 1.07 eV, hole barrier 2.07 eV, dipole +0.43 eV and work of separation 2.49 J/m², with a bare ionisation energy of 6.51 eV for CuAlS₂ and Ti–S nearest across (its joined cell's furthest atom, of Al, moved 1.41 Å; less sure, for a rearranged joined cell and the start of a reaction or of mixing)", "in the same DFT with Ti₃AlC₂ ending in Al, Ti at 2.3 Å, which ranks 1.39 J/m² behind: electron barrier 1.56 eV, hole barrier 1.58 eV, dipole −0.30 eV and work of separation 1.25 J/m², with a bare work function of 4.37 eV for Ti₃AlC₂ and Al–S nearest across (its joined cell's furthest atom, of Cu, moved 0.79 Å)"], "bonding": "shortest distance across 2.36 Å (Ti–S, the film's atom first); contacts within 1.17 times their covalent radii and 0.7 Å of both atoms' shortest: Ti–S 9.7 per nm² at 2.36–2.68 Å, Ti–Cu 19.4 per nm² at 2.46–2.97 Å", "structure": {"cell_A": [[5.277, 0.0, 0.0], [0.0, 11.704, 0.0], [0.0, 0.0, 50.4]], "symbols": "S Al S Al S Cu S Cu S Al S Al S Cu S Cu S Al S Al S Cu S Cu S Al S Al S Cu S Cu S Al S Al S Cu S Cu S Al S Al S Cu S Cu S Al S Al S Cu S Cu S Al S Al S Cu S Cu Al Ti C Ti C Ti Al Ti C Ti C Ti Al Ti C Ti C Ti Al Ti C Ti C Ti Al Ti C Ti C Ti Al Ti C Ti C Ti Al Ti C Ti C Ti Al Ti C Ti C Ti Al Ti C Ti C Ti Al Ti C Ti C Ti Al Ti C Ti C Ti Al Ti C Ti C Ti Al Ti C Ti C Ti Al Ti C Ti C Ti Al Ti C Ti C Ti Al Ti C Ti C Ti", "substrate_atoms": 64, "positions_from_the_learned_potential_A": [[1.33, 1.63, 7.1], [2.22, 3.2, 8.26], [1.31, 5.18, 8.04], [0.01, 0.97, 8.74], [4.05, 2.79, 9.44], [0.16, 4.57, 9.9], [1.29, 0.42, 10.56], [2.6, 2.21, 11.11], [1.33, 4.0, 11.78], [2.64, 5.75, 12.33], [3.99, 1.66, 12.92], [5.28, 3.42, 13.51], [3.96, 5.17, 14.07], [2.64, 1.09, 14.69], [1.28, 2.85, 15.28], [2.64, 4.61, 15.86], [3.96, 0.54, 16.48], [5.28, 2.28, 17.04], [3.99, 4.04, 17.63], [5.28, 5.8, 18.22], [1.32, 1.7, 18.78], [2.64, 3.47, 19.4], [1.3, 5.25, 19.99], [0.02, 1.12, 20.58], [4.0, 2.9, 21.2], [0.0, 4.69, 21.74], [1.3, 0.54, 22.41], [2.69, 2.24, 22.91], [1.53, 4.13, 23.32], [0.81, 11.65, 24.66], [3.53, 1.62, 24.93], [0.06, 4.75, 24.85], [3.97, 7.48, 7.1], [4.86, 9.06, 8.26], [3.95, 11.03, 8.04], [2.65, 6.82, 8.74], [1.41, 8.64, 9.44], [2.8, 10.43, 9.9], [3.93, 6.27, 10.56], [5.24, 8.06, 11.11], [3.97, 9.86, 11.78], [5.28, 11.61, 12.33], [1.35, 7.52, 12.92], [2.64, 9.28, 13.51], [1.32, 11.02, 14.07], [5.28, 6.94, 14.69], [3.92, 8.71, 15.28], [5.28, 10.47, 15.86], [1.32, 6.39, 16.48], [2.64, 8.13, 17.04], [1.35, 9.89, 17.63], [2.64, 11.66, 18.22], [3.96, 7.55, 18.78], [5.28, 9.32, 19.4], [3.94, 11.11, 19.92], [2.8, 6.9, 20.67], [1.36, 8.65, 21.14], [2.53, 10.53, 21.57], [4.03, 6.39, 22.62], [5.26, 8.28, 22.89], [4.13, 10.17, 23.03], [2.95, 5.47, 24.68], [0.9, 8.56, 24.96], [3.1, 10.14, 24.9], [0.77, 5.83, 43.3], [4.33, 5.83, 41.04], [5.22, 7.29, 39.92], [0.83, 5.83, 38.62], [4.34, 5.83, 37.32], [5.23, 7.29, 36.2], [0.84, 5.83, 33.91], [5.23, 7.29, 31.61], [4.34, 5.82, 30.52], [0.82, 5.83, 29.22], [5.24, 7.3, 27.89], [4.3, 5.81, 26.88], [0.77, 8.75, 43.3], [4.33, 8.75, 41.04], [5.22, 10.22, 39.92], [0.83, 8.76, 38.62], [4.34, 8.75, 37.32], [5.23, 10.22, 36.2], [0.84, 8.75, 33.91], [5.23, 10.22, 31.61], [4.34, 8.76, 30.5], [0.82, 8.76, 29.21], [5.18, 10.21, 27.89], [4.36, 8.76, 26.78], [3.41, 7.29, 43.3], [1.69, 7.29, 41.04], [2.58, 8.75, 39.92], [3.46, 7.29, 38.62], [1.71, 7.29, 37.32], [2.59, 8.76, 36.2], [3.48, 7.29, 33.91], [2.59, 8.75, 31.61], [1.7, 7.29, 30.51], [3.46, 7.3, 29.21], [2.57, 8.73, 27.87], [1.7, 7.25, 26.78], [0.77, 11.68, 43.3], [4.33, 11.68, 41.04], [5.22, 1.44, 39.92], [0.83, 11.68, 38.62], [4.34, 11.68, 37.32], [5.23, 1.44, 36.2], [0.84, 11.68, 33.91], [5.23, 1.44, 31.61], [4.34, 11.68, 30.49], [0.8, 11.69, 29.17], [5.22, 1.45, 27.82], [4.31, 11.69, 26.71], [3.41, 10.21, 43.3], [1.69, 10.22, 41.04], [2.58, 11.68, 39.92], [3.46, 10.22, 38.62], [1.71, 10.22, 37.32], [2.59, 11.68, 36.2], [3.48, 10.22, 33.91], [2.59, 11.68, 31.61], [1.7, 10.22, 30.5], [3.44, 10.22, 29.18], [2.57, 11.68, 27.86], [1.63, 10.19, 26.8], [0.77, 2.9, 43.3], [4.33, 2.9, 41.04], [5.22, 4.36, 39.92], [0.83, 2.9, 38.62], [4.34, 2.9, 37.32], [5.23, 4.37, 36.2], [0.84, 2.9, 33.91], [5.23, 4.36, 31.61], [4.35, 2.89, 30.5], [0.83, 2.89, 29.18], [5.23, 4.37, 27.95], [4.32, 2.95, 26.77], [3.41, 1.44, 43.3], [1.69, 1.44, 41.04], [2.58, 2.9, 39.92], [3.46, 1.44, 38.62], [1.71, 1.44, 37.32], [2.59, 2.9, 36.2], [3.48, 1.44, 33.91], [2.59, 2.9, 31.61], [1.71, 1.43, 30.49], [3.46, 1.43, 29.18], [2.59, 2.9, 27.85], [1.74, 1.4, 26.73], [3.41, 4.36, 43.3], [1.69, 4.36, 41.04], [2.58, 5.83, 39.92], [3.46, 4.37, 38.62], [1.71, 4.37, 37.32], [2.59, 5.83, 36.2], [3.48, 4.37, 33.91], [2.59, 5.83, 31.61], [1.7, 4.36, 30.51], [3.46, 4.35, 29.22], [2.57, 5.81, 27.97], [1.7, 4.41, 26.82]], "relaxed_positions_A": [[1.33, 1.63, 7.1], [2.22, 3.2, 8.26], [1.31, 5.18, 8.04], [0.01, 0.97, 8.74], [4.05, 2.79, 9.44], [0.16, 4.57, 9.9], [1.29, 0.42, 10.56], [2.6, 2.21, 11.11], [1.33, 4.0, 11.78], [2.64, 5.75, 12.33], [3.99, 1.66, 12.92], [5.28, 3.42, 13.51], [3.96, 5.17, 14.07], [2.64, 1.09, 14.69], [1.28, 2.85, 15.28], [2.64, 4.61, 15.86], [3.96, 0.54, 16.48], [5.28, 2.28, 17.04], [3.99, 4.04, 17.63], [5.28, 5.8, 18.22], [1.32, 1.7, 18.78], [2.64, 3.47, 19.4], [1.3, 5.25, 19.98], [0.03, 1.15, 20.6], [3.99, 2.91, 21.22], [0.02, 4.69, 21.75], [1.32, 0.56, 22.41], [2.68, 2.27, 22.97], [1.51, 4.16, 23.35], [0.72, 11.56, 24.67], [3.54, 1.65, 24.98], [-0.08, 4.45, 24.9], [3.97, 7.48, 7.1], [4.86, 9.06, 8.26], [3.95, 11.03, 8.04], [2.65, 6.82, 8.74], [1.41, 8.64, 9.44], [2.8, 10.43, 9.9], [3.93, 6.27, 10.56], [5.24, 8.06, 11.11], [3.97, 9.86, 11.78], [5.28, 11.61, 12.33], [1.35, 7.52, 12.92], [2.64, 9.28, 13.51], [1.32, 11.02, 14.07], [5.28, 6.94, 14.69], [3.92, 8.71, 15.28], [5.28, 10.47, 15.86], [1.32, 6.39, 16.48], [2.64, 8.13, 17.04], [1.35, 9.89, 17.63], [2.64, 11.66, 18.22], [3.96, 7.55, 18.78], [5.28, 9.32, 19.4], [3.94, 11.12, 19.91], [2.77, 6.93, 20.67], [1.36, 8.68, 21.15], [2.55, 10.55, 21.59], [4.02, 6.41, 22.56], [5.28, 8.26, 22.91], [4.16, 10.16, 23.03], [2.91, 5.6, 24.7], [0.84, 8.42, 25.02], [3.16, 10.41, 24.92], [0.77, 5.81, 43.34], [4.33, 5.81, 41.08], [5.21, 7.28, 39.96], [0.82, 5.82, 38.67], [4.34, 5.82, 37.36], [5.23, 7.28, 36.25], [0.84, 5.82, 33.95], [5.23, 7.28, 31.65], [4.33, 5.82, 30.56], [0.82, 5.82, 29.27], [5.22, 7.28, 27.94], [4.3, 5.79, 26.9], [0.77, 8.74, 43.34], [4.33, 8.74, 41.08], [5.21, 10.2, 39.96], [0.82, 8.74, 38.67], [4.34, 8.74, 37.36], [5.23, 10.21, 36.25], [0.84, 8.74, 33.95], [5.23, 10.2, 31.65], [4.33, 8.74, 30.55], [0.81, 8.74, 29.25], [5.18, 10.19, 27.93], [4.33, 8.75, 26.82], [3.41, 7.28, 43.34], [1.69, 7.28, 41.08], [2.58, 8.74, 39.96], [3.46, 7.28, 38.67], [1.7, 7.28, 37.36], [2.59, 8.74, 36.25], [3.48, 7.28, 33.95], [2.59, 8.74, 31.65], [1.7, 7.28, 30.55], [3.46, 7.28, 29.26], [2.56, 8.72, 27.92], [1.7, 7.23, 26.86], [0.77, 11.66, 43.34], [4.33, 11.67, 41.08], [5.21, 1.42, 39.96], [0.82, 11.67, 38.67], [4.34, 11.67, 37.36], [5.23, 1.43, 36.25], [0.84, 11.67, 33.95], [5.23, 1.42, 31.65], [4.33, 11.67, 30.54], [0.81, 11.67, 29.24], [5.22, 1.44, 27.91], [4.32, 11.67, 26.83], [3.41, 10.2, 43.34], [1.69, 10.2, 41.08], [2.58, 11.67, 39.96], [3.46, 10.21, 38.67], [1.7, 10.2, 37.36], [2.59, 11.67, 36.25], [3.48, 10.2, 33.95], [2.59, 11.67, 31.65], [1.69, 10.2, 30.55], [3.44, 10.2, 29.24], [2.56, 11.67, 27.93], [1.65, 10.19, 26.85], [0.77, 2.89, 43.34], [4.33, 2.89, 41.08], [5.21, 4.35, 39.96], [0.82, 2.89, 38.67], [4.34, 2.89, 37.36], [5.23, 4.35, 36.25], [0.84, 2.89, 33.95], [5.23, 4.35, 31.65], [4.34, 2.88, 30.55], [0.82, 2.88, 29.24], [5.23, 4.37, 28.01], [4.33, 2.93, 26.86], [3.41, 1.42, 43.34], [1.69, 1.43, 41.08], [2.58, 2.89, 39.96], [3.46, 1.43, 38.67], [1.7, 1.43, 37.36], [2.59, 2.89, 36.25], [3.48, 1.43, 33.95], [2.59, 2.89, 31.65], [1.7, 1.42, 30.54], [3.46, 1.42, 29.24], [2.57, 2.89, 27.91], [1.72, 1.38, 26.8], [3.41, 4.35, 43.34], [1.69, 4.35, 41.08], [2.58, 5.81, 39.96], [3.46, 4.35, 38.67], [1.7, 4.35, 37.36], [2.59, 5.82, 36.25], [3.48, 4.35, 33.95], [2.59, 5.81, 31.65], [1.7, 4.35, 30.56], [3.46, 4.34, 29.27], [2.58, 5.79, 28.01], [1.67, 4.4, 26.87]], "largest_force_eV_per_A": 0.065}, "notes_on_the_results": {"warnings": ["The joined cell has rearranged, moving an atom of Cu in CuAlS₂ by 1.2 Å, and another search could end elsewhere.", "The crystals have begun to react or mix, and the values include that. These atoms have lost at least half of their shortest bonds to their own crystal, and are bonded to the other: 2 S of CuAlS₂ (from Cu to Ti) and 1 Cu of CuAlS₂ (from S to Ti)."]}, "run_times": ["structure search with the learned potential PET-MAD and D3 (160 atoms): 230 s on 16 vCPUs (Intel Xeon).", "r²SCAN+rVV10 potentials and edges of a bulk crystal in our DFT code (8 atoms): 6 s on 16 vCPUs (AMD EPYC).", "HSE06 band edges of a bulk crystal in our DFT code (8 atoms): 15 s on 16 vCPUs (AMD EPYC).", "r²SCAN+rVV10 relaxation of a slab in our DFT code, 7 runs (64 to 160 atoms): 40 to 398 s each on 16 vCPUs (AMD EPYC, Intel Xeon).", "r²SCAN+rVV10 single point of a slab in our DFT code, 3 runs (160 atoms): 198 to 498 s each on 60 vCPUs (AMD EPYC, Intel Xeon).", "r²SCAN+rVV10 single point of a slab in our DFT code, 4 runs (64 to 96 atoms): 62 to 188 s each on 16 vCPUs (AMD EPYC, Intel Xeon)."]}